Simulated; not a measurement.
{"material": "Pm-3m HoMg(111) on R-3c AlF₃(0001)", "family": "metals on semiconductors and insulators", "design": {"substrate": "AlF3", "film": "HoMg", "fit": 1}, "method": "One abrupt interface between two stoichiometric slabs in vacuum, at 0 K, with the film strained to the substrate. Indices are on the axes of each space group's standard setting. Each crystal was relaxed beforehand in r²SCAN+rVV10 in VASP. The learned potential PET-MAD ranked its faces and endings, and with D3 chose the arrangement, and but for magnetic metals and some other magnets set the film's thinning and inner displacements and each slab's far face, which DFT holds as they are. r²SCAN+rVV10 in our DFT code (PAW, 480 eV, dipole correction) relaxed up to 6 Å on each side of the interface, and the same atoms of each slab alone, for up to three pairs of endings. The values are those of the pair with the highest work of separation less the cost of its two cuts, which is the potential's less what the bare slabs gain in DFT. Band edges are those of the unstrained bulk crystals in HSE06, plus any spin–orbit shift from r²SCAN in VASP, lined up by the atoms' potentials in each slab's middle, and followed to the interface along any field there.", "check_against_measurements": {"summary": "The barriers were compared with published measurements on 249 pairs, whatever face was measured and with a pair's two barriers related by its measured gap, and were 0.45 eV off for electrons and 0.53 for holes (root mean square), with the largest misses on wide gaps. Their differences between two substrates under one metal beat predicting none, though for electrons only narrowly without the gaps of over 5 eV, but those between two metals on one substrate didn't: they were 0.44 eV off against 0.38, though 70% of those measured at 0.2 eV or more had the right sign. The works were compared with those of 62 pairs, mostly from liquid drops on ceramics or glass and then raised by 28% (the median by which the solid metals' calculated surface energies exceed their liquids' measured surface tensions), and were 0.76 J/m² too high on average, most of all on nitrides, SiC and diamond, and their differences were worse than predicting none (1.04 against 0.54 J/m²). The dipole is unchecked. Where two metals' barriers were calculated to differ by 0.65 eV or more, the measured difference was typically a third of that, so a ranking of metals is the calculation's, and may not hold in real contacts. The 25 electron barriers that were calculated at 0.6 eV or less, with 1.5 eV or more for holes, were 0.5 eV too low on average. About a fifth of the library was added after this comparison: most of its magnets, ordered alloys and semimetals, every crystal of over 24 atoms, and those with Pr, Nd or a noble gas. Eleven electron barriers with those metals, seven of them Cr's, were then 0.77 eV off, or 0.43 without Cr on BN, which was 2.2 eV too low. Three more were stopped unfinished.", "properties": {"electron barrier": {"bar": "missed, with an error in a change of substrate of 0.63 eV, against a bar of 0.40 and 1.31 for predicting no change", "least_change_taken_as_resolved": "0.65 eV"}, "hole barrier": {"bar": "missed, with an error in a change of substrate of 0.80 eV, against a bar of 0.40 and 1.71 for predicting no change", "least_change_taken_as_resolved": "0.8 eV"}}, "failed": {"a barrier's change between two metals on one substrate": "an error of 0.44 eV, against a bar of 0.40 and 0.38 for predicting no change", "work of separation": "an error in a change of 1.04 J/m², against a bar of 0.45 and 0.54 for predicting no change"}}, "known_limit": "Against measurements of liquid metals on crystals with a gap, this method's works of separation did worse than predicting no change. They are those of ideal, clean faces, and can be many times the measured ones, above all on diamond, SiC and nitrides. Where our DFT code holds a lanthanide's 4f shell in the core, it uses pslibrary's PAW files with an added f projector. That projector was set by agreement with VASP, so a repeat in VASP isn't wholly independent. Our DFT code often warns that a k-mesh, which is shifted off Γ, lacks the crystal's symmetry. For 107 bulk crystals with that warning, the HSE06 gaps were within 0.1 eV of VASP's. Its effect on the slabs is untested.", "warnings": ["The 4f electrons of Ho are held in the core, as for a trivalent atom, by pslibrary's PAW files with an added f projector that was set by agreement with VASP.", "Nothing tests how far the two crystals would react in time, or whether this interface could be grown. Other faces, endings or oxygen contents can give very different values."], "caution": "Some of these results are doubtful; see the notes after them.", "substrate": {"formula": "AlF3", "space_group": "R-3c", "lattice_lengths_A": [4.795, 4.795, 12.48], "face": "(0001)", "cells_in_the_ending": 2, "outer_planes_before_relaxing": "F, Al at 1.0 Å, F₅ at 2.1 Å", "on_the_relaxed_bare_face": "each element's outermost atom lies at a depth of 0.0 Å for F and 1.6 Å for Al", "hse06_gap_eV": 10.75, "r2scan_rvv10_gap_without_spin_orbit_coupling_eV": 9.22, "spin_orbit_coupling_included": false, "bare_ionisation_energy_eV": 13.38, "bare_electron_affinity_eV": 2.63}, "film": {"formula": "HoMg", "space_group": "Pm-3m", "lattice_lengths_A": [3.764, 3.764, 3.764], "face": "(111)", "cells_in_the_ending": 1, "outer_planes_before_relaxing": "Ho, Mg at 1.1 Å, Ho at 2.2 Å", "on_the_relaxed_bare_face": "each element's outermost atom lies at a depth of 0.0 Å for Ho and 0.8 Å for Mg", "note": "The lattice lengths are the unstrained crystal's, and the bare levels the strained film's.", "bare_work_function_eV": 2.94}, "fit": "3 cells of HoMg(111) on 4 of AlF₃(0001), with [11-2] along [1-210], in 79.7 Å² and 180 atoms; the film is strained by +4.0% and +4.0% in the plane and −1.0% along its normal", "values": {"electron_barrier_eV": 1.92, "hole_barrier_eV": 8.83, "work_of_separation_J_per_m2": 1.75, "shortest_distance_across_A": 2.04, "interface_dipole_eV": -1.62}, "standard_errors": {}, "definitions": {"electron_barrier_eV": "The substrate's conduction edge less the Fermi level.", "hole_barrier_eV": "The Fermi level less the substrate's valence edge.", "work_of_separation_J_per_m2": "The energy to part the interface into two relaxed slabs, with the film still strained.", "shortest_distance_across_A": "The shortest distance between an atom of the substrate and one of the film.", "interface_dipole_eV": "How far joining raises the film's levels against the substrate's, from where a common vacuum level puts them."}, "search": ["the learned potential PET-MAD, with D3's dispersion, relaxed 64 placings of 4 pairs of endings, and has a work of separation of 1.74 J/m² for this one", "AlF₃(0001) is made neutral by a partly filled outer plane, and ends, before relaxing and in 2 cells of its face, in F, Al at 1.0 Å, F₅ at 2.1 Å", "HoMg ends, before relaxing and in one cell of its face, in Ho, Mg at 1.1 Å, Ho at 2.2 Å", "the potential has no spin, and was given Y in place of Ho"], "other_endings": ["in the same DFT with AlF₃ ending in F₃, Al₂ at 1.0 Å, F₆ at 2.1 Å, which ranks 0.32 J/m² behind: electron barrier 2.59 eV, hole barrier 8.15 eV, dipole −3.40 eV and work of separation 1.48 J/m², with a bare ionisation energy of 14.49 eV for AlF₃ and Ho–F nearest across (its joined cell's furthest atom, of F, moved 2.35 Å; less sure, for a rearranged joined cell and a rearranged bare slab)", "in the same DFT with AlF₃ ending in F₃, Al₂ at 1.0 Å, F₆ at 2.1 Å and HoMg ending in Mg, Ho at 1.1 Å, Mg at 2.2 Å, which ranks 0.33 J/m² behind: electron barrier 1.83 eV, hole barrier 8.92 eV, dipole −2.19 eV and work of separation 1.47 J/m², with a bare ionisation energy of 14.49 eV for AlF₃, a bare work function of 3.38 eV for HoMg and Mg–F nearest across (its joined cell's furthest atom, of F, moved 2.49 Å; less sure, for a rearranged joined cell, a rearranged bare slab and the start of a reaction or of mixing)"], "bonding": "shortest distance across 2.04 Å (Mg–F, the film's atom first); contacts within 1.17 times their covalent radii and 0.7 Å of both atoms' shortest: Mg–F 1.3 per nm² at 2.04 Å, Ho–F 11.3 per nm² at 2.18–2.50 Å, Ho–Al 2.5 per nm² at 2.91–3.03 Å", "structure": {"cell_A": [[-9.59, 0.0, 0.0], [4.795, -8.305, 0.0], [0.0, 0.0, 46.08]], "symbols": "F Al F F F F F Al Al F F F F F F Al Al F F F F F F Al Al F F F F F F Al Al F F F F F F Al Al F F F F F F Al Al F F F F F F Al Al F F F F F F Al Al F F F F F Al F F Al F F F F F Al Al F F F F F F Al Al F F F F F F Al Al F F F F F F Al Al F F F F F F Al Al F F F F F F Al Al F F F F F F Al Al F F F F F F Al Al F F F F F Al F Mg Ho Mg Ho Mg Ho Mg Ho Mg Ho Mg Ho Mg Ho Mg Ho Mg Ho Mg Ho Mg Ho Mg Ho Mg Ho Mg Ho Mg Ho Mg Ho Mg Ho Mg Ho", "substrate_atoms": 144, "positions_from_the_learned_potential_A": [[0.03, -2.58, 6.57], [0.05, -2.71, 8.2], [-1.46, -2.51, 8.96], [0.7, -4.1, 8.96], [-1.36, -5.57, 8.92], [-4.0, -6.35, 8.85], [-8.69, -1.43, 9.0], [-2.48, -1.36, 9.99], [-4.81, -5.61, 10.1], [-0.91, -4.34, 11.11], [-2.91, -2.74, 11.07], [-0.96, -1.13, 11.04], [-5.73, -4.38, 11.03], [-5.35, -6.94, 11.11], [-3.37, -5.19, 11.03], [-2.39, -4.12, 12.1], [-0.01, -0.03, 12.11], [0.96, -3.91, 13.17], [0.52, -1.41, 13.13], [-1.45, -3.01, 13.17], [-3.84, -3.88, 13.15], [-1.93, -5.53, 13.13], [-3.84, -7.21, 13.14], [0.0, -2.77, 14.2], [-4.8, -2.77, 14.2], [-0.96, -1.66, 15.24], [-0.48, -4.15, 15.24], [1.44, -2.5, 15.24], [-3.35, -5.81, 15.24], [-5.28, -4.15, 15.24], [-3.35, -2.5, 15.24], [-2.4, -1.38, 16.28], [-4.8, -5.54, 16.28], [-6.24, -5.26, 17.32], [-4.31, -6.92, 17.32], [0.96, -4.43, 17.32], [-1.44, -5.26, 17.32], [-1.91, -2.77, 17.32], [-3.84, -4.43, 17.32], [0.0, -0.0, 18.36], [-2.4, -4.15, 18.36], [1.44, -3.04, 19.4], [-0.48, -1.38, 19.4], [-5.75, -3.88, 19.4], [-3.35, -3.04, 19.4], [-2.88, -5.54, 19.4], [-0.96, -3.88, 19.4], [-0.0, -2.77, 20.44], [-4.8, -2.77, 20.44], [-3.81, -6.62, 21.55], [-4.32, -4.14, 21.55], [0.91, -1.63, 21.51], [-1.43, -2.54, 21.52], [0.56, -4.15, 21.46], [-1.45, -5.76, 21.48], [-4.81, -5.54, 22.55], [-2.37, -1.41, 22.51], [-5.75, -4.43, 23.69], [-5.29, -6.94, 23.59], [-3.38, -5.23, 23.71], [-0.83, -4.29, 23.5], [-2.93, -2.79, 23.6], [-0.97, -1.14, 23.64], [2.34, -4.21, 24.61], [-2.24, -4.16, 24.5], [-1.73, -5.41, 25.65], [-3.91, -7.15, 25.73], [0.85, -3.87, 25.7], [0.63, -1.36, 25.69], [-1.97, -3.06, 25.85], [-8.05, -2.45, 26.83], [-0.27, -0.61, 28.11], [2.42, -6.73, 6.57], [2.45, -6.87, 8.2], [0.94, -6.66, 8.96], [3.1, -8.26, 8.96], [-3.75, -1.42, 8.92], [-6.4, -2.19, 8.85], [-6.29, -5.58, 9.0], [-0.08, -5.52, 9.99], [-7.21, -1.46, 10.1], [-3.3, -0.19, 11.11], [-0.51, -6.89, 11.07], [1.44, -5.28, 11.04], [-8.12, -0.23, 11.03], [-7.75, -2.79, 11.11], [-5.76, -1.04, 11.03], [0.01, -8.27, 12.1], [2.39, -4.19, 12.11], [3.35, -8.07, 13.17], [2.91, -5.56, 13.13], [0.95, -7.16, 13.17], [-1.44, -8.03, 13.15], [-4.33, -1.38, 13.13], [-6.24, -3.06, 13.14], [2.4, -6.92, 14.2], [-2.4, -6.92, 14.2], [1.44, -5.81, 15.24], [-2.88, -0.0, 15.24], [3.84, -6.65, 15.24], [-5.75, -1.66, 15.24], [-7.68, -0.0, 15.24], [-0.96, -6.65, 15.24], [-0.0, -5.54, 16.28], [-7.19, -1.38, 16.28], [-8.63, -1.11, 17.32], [-6.71, -2.77, 17.32], [-1.44, -0.27, 17.32], [-3.84, -1.11, 17.32], [0.48, -6.92, 17.32], [-6.24, -0.27, 17.32], [2.4, -4.15, 18.36], [-4.8, -0.0, 18.36], [3.84, -7.19, 19.4], [1.91, -5.54, 19.4], [-3.35, -8.03, 19.4], [-0.96, -7.19, 19.4], [-5.28, -1.38, 19.4], [1.44, -8.03, 19.4], [2.4, -6.92, 20.44], [-2.4, -6.92, 20.44], [-6.25, -2.51, 21.49], [-1.91, -8.29, 21.52], [3.33, -5.8, 21.53], [0.94, -6.71, 21.52], [2.9, -8.3, 21.53], [-3.84, -1.66, 21.52], [-7.23, -1.4, 22.5], [0.02, -5.51, 22.44], [-8.12, -0.27, 23.61], [-7.72, -2.82, 23.55], [-5.75, -1.13, 23.53], [-3.36, -0.34, 23.62], [-0.65, -6.84, 23.54], [1.42, -5.34, 23.59], [-4.79, -8.3, 24.66], [-0.05, -8.21, 24.41], [-5.61, -0.46, 25.87], [-6.58, -2.92, 25.75], [3.36, -8.02, 25.75], [2.77, -5.51, 25.82], [0.92, -7.19, 25.47], [2.01, -6.96, 26.89], [0.6, -5.85, 27.5], [-8.4, -1.31, 39.51], [-6.8, -4.08, 38.49], [-0.4, -4.08, 37.76], [-8.4, -1.31, 36.5], [-6.8, -4.08, 35.35], [-0.41, -4.08, 34.33], [-8.4, -1.31, 33.25], [-6.78, -4.09, 32.13], [-0.4, -4.15, 30.97], [-8.44, -1.5, 29.71], [-6.68, -4.13, 28.97], [-0.99, -4.34, 27.56], [-3.61, -4.08, 39.51], [-2.01, -6.85, 38.49], [-5.2, -6.85, 37.76], [-3.61, -4.08, 36.5], [-2.0, -6.85, 35.35], [-5.2, -6.85, 34.33], [-3.6, -4.08, 33.25], [-2.01, -6.82, 32.27], [-5.12, -6.87, 31.07], [-3.59, -4.02, 30.02], [-2.05, -6.94, 29.26], [-4.75, -6.76, 27.75], [1.19, -6.85, 39.51], [-2.01, -1.31, 38.49], [-5.2, -1.31, 37.76], [1.19, -6.85, 36.5], [-2.0, -1.31, 35.35], [-5.2, -1.31, 34.33], [1.19, -6.85, 33.25], [-2.02, -1.32, 32.11], [-5.27, -1.21, 31.1], [1.25, -6.84, 29.86], [-2.12, -1.17, 28.81], [-5.3, -1.29, 27.91]], "relaxed_positions_A": [[0.03, -2.58, 6.57], [0.05, -2.71, 8.2], [-1.46, -2.51, 8.96], [0.7, -4.1, 8.96], [-1.36, -5.57, 8.92], [-4.0, -6.35, 8.85], [-8.69, -1.43, 9.0], [-2.48, -1.36, 9.99], [-4.81, -5.61, 10.1], [-0.91, -4.34, 11.11], [-2.91, -2.74, 11.07], [-0.96, -1.13, 11.04], [-5.73, -4.38, 11.03], [-5.35, -6.94, 11.11], [-3.37, -5.19, 11.03], [-2.39, -4.12, 12.1], [-0.01, -0.03, 12.11], [0.96, -3.91, 13.17], [0.52, -1.41, 13.13], [-1.45, -3.01, 13.17], [-3.84, -3.88, 13.15], [-1.93, -5.53, 13.13], [-3.84, -7.21, 13.14], [0.0, -2.77, 14.2], [-4.8, -2.77, 14.2], [-0.96, -1.66, 15.24], [-0.48, -4.15, 15.24], [1.44, -2.5, 15.24], [-3.35, -5.81, 15.24], [-5.28, -4.15, 15.24], [-3.35, -2.5, 15.24], [-2.4, -1.38, 16.28], [-4.8, -5.54, 16.28], [-6.24, -5.26, 17.32], [-4.31, -6.92, 17.32], [0.96, -4.43, 17.32], [-1.44, -5.26, 17.32], [-1.91, -2.77, 17.32], [-3.84, -4.43, 17.32], [0.0, 0.0, 18.36], [-2.4, -4.15, 18.36], [1.44, -3.04, 19.4], [-0.48, -1.38, 19.4], [-5.75, -3.88, 19.4], [-3.35, -3.04, 19.4], [-2.88, -5.54, 19.4], [-0.96, -3.88, 19.4], [0.0, -2.77, 20.44], [-4.8, -2.77, 20.44], [-3.82, -6.59, 21.53], [-4.35, -4.13, 21.54], [0.93, -1.63, 21.46], [-1.44, -2.54, 21.48], [0.53, -4.18, 21.42], [-1.44, -5.8, 21.45], [-4.84, -5.51, 22.59], [-2.35, -1.4, 22.5], [-5.82, -4.42, 23.67], [-5.33, -6.93, 23.55], [-3.44, -5.17, 23.72], [-0.92, -4.37, 23.42], [-2.92, -2.76, 23.56], [-0.94, -1.16, 23.59], [2.22, -4.21, 24.63], [-2.24, -4.12, 24.53], [-1.77, -5.36, 25.66], [-4.03, -7.08, 25.7], [0.68, -4.08, 25.5], [0.67, -1.33, 25.67], [-1.77, -2.97, 25.74], [-7.75, -1.97, 26.96], [0.08, -0.32, 28.09], [2.42, -6.73, 6.57], [2.45, -6.87, 8.2], [0.94, -6.66, 8.96], [3.1, -8.26, 8.96], [-3.75, -1.42, 8.92], [-6.4, -2.19, 8.85], [-6.29, -5.58, 9.0], [-0.08, -5.52, 9.99], [-7.21, -1.46, 10.1], [-3.3, -0.19, 11.11], [-0.51, -6.89, 11.07], [1.44, -5.28, 11.04], [-8.12, -0.23, 11.03], [-7.75, -2.79, 11.11], [-5.76, -1.04, 11.03], [0.01, -8.27, 12.1], [2.39, -4.19, 12.11], [3.35, -8.07, 13.17], [2.91, -5.56, 13.13], [0.95, -7.16, 13.17], [-1.44, -8.03, 13.15], [-4.33, -1.38, 13.13], [-6.24, -3.06, 13.14], [2.4, -6.92, 14.2], [-2.4, -6.92, 14.2], [1.44, -5.81, 15.24], [-2.88, 0.0, 15.24], [3.84, -6.65, 15.24], [-5.75, -1.66, 15.24], [-7.68, 0.0, 15.24], [-0.96, -6.65, 15.24], [0.0, -5.54, 16.28], [-7.19, -1.38, 16.28], [-8.63, -1.11, 17.32], [-6.71, -2.77, 17.32], [-1.44, -0.27, 17.32], [-3.84, -1.11, 17.32], [0.48, -6.92, 17.32], [-6.24, -0.27, 17.32], [2.4, -4.15, 18.36], [-4.8, 0.0, 18.36], [3.84, -7.19, 19.4], [1.91, -5.54, 19.4], [-3.35, -8.03, 19.4], [-0.96, -7.19, 19.4], [-5.28, -1.38, 19.4], [1.44, -8.03, 19.4], [2.4, -6.92, 20.44], [-2.4, -6.92, 20.44], [-6.23, -2.45, 21.49], [-1.93, -8.3, 21.49], [3.33, -5.8, 21.49], [0.94, -6.71, 21.46], [2.92, -8.32, 21.46], [-3.81, -1.65, 21.47], [-7.25, -1.38, 22.54], [0.01, -5.55, 22.46], [-8.18, -0.24, 23.57], [-7.77, -2.81, 23.49], [-5.83, -1.06, 23.63], [-3.3, -0.25, 23.5], [-0.56, -6.93, 23.53], [1.45, -5.36, 23.48], [-4.84, -8.29, 24.67], [0.09, -8.3, 24.47], [-4.55, -1.21, 25.69], [-6.72, -2.92, 25.71], [3.25, -8.09, 25.65], [2.75, -5.55, 25.72], [0.77, -7.14, 25.59], [2.15, -6.96, 26.86], [0.94, -5.67, 27.63], [-8.16, -1.17, 39.41], [-6.56, -3.94, 38.39], [-0.16, -3.94, 37.65], [-8.16, -1.17, 36.4], [-6.56, -3.94, 35.25], [-0.17, -3.94, 34.23], [-8.16, -1.17, 33.15], [-6.54, -3.93, 32.09], [-0.08, -4.01, 30.93], [-8.16, -1.3, 29.77], [-6.41, -4.01, 28.97], [-0.66, -4.17, 27.36], [-3.36, -3.94, 39.41], [-1.76, -6.71, 38.39], [-4.96, -6.71, 37.65], [-3.36, -3.94, 36.4], [-1.76, -6.71, 35.25], [-4.96, -6.71, 34.23], [-3.36, -3.94, 33.15], [-1.77, -6.72, 32.11], [-4.93, -6.72, 31.03], [-3.24, -3.94, 29.99], [-1.62, -6.91, 29.08], [-4.42, -6.49, 27.78], [1.43, -6.71, 39.41], [-1.76, -1.17, 38.39], [-4.96, -1.17, 37.65], [1.43, -6.71, 36.4], [-1.76, -1.17, 35.25], [-4.96, -1.17, 34.23], [1.43, -6.71, 33.15], [-1.78, -1.19, 32.05], [-4.99, -1.12, 31.05], [1.53, -6.73, 29.82], [-1.7, -1.0, 28.82], [-4.77, -1.38, 27.89]], "largest_force_eV_per_A": 0.076}, "notes_on_the_results": {"warnings": ["AlF₃'s bare levels, and so the dipole, are those of its partly filled plane, and may be far from a real surface's. So may the line-up, where the crystals hardly bond.", "The joined cell has rearranged, moving an atom of Al in AlF₃ by 2.0 Å, and another search could end elsewhere.", "The crystals have begun to react or mix, and the values include that. These atoms have lost at least half of their shortest bonds to their own crystal, and are bonded to the other: 1 F of AlF₃ (from Al to Ho), 1 Al of AlF₃ (from F to Ho) and 1 F of AlF₃ (from Al to Mg).", "Alone, the slab of AlF₃ has rearranged, moving an atom of F by 3.4 Å. Its bare levels are that slab's, and the work is measured against it."]}, "run_times": ["structure search with the learned potential PET-MAD and D3 (180 atoms): 749 s on 16 vCPUs (Intel Xeon).", "r²SCAN+rVV10 potentials and edges of a bulk crystal in our DFT code (8 atoms): 9 s on 16 vCPUs (AMD EPYC).", "HSE06 band edges of a bulk crystal in our DFT code (8 atoms): 10 s on 16 vCPUs (Intel Xeon).", "r²SCAN+rVV10 relaxation of a slab in our DFT code, 7 runs (36 to 180 atoms): 73 to 1,053 s each on 16 vCPUs (Intel Xeon).", "r²SCAN+rVV10 single point of a slab in our DFT code, 7 runs (36 to 180 atoms): 53 to 564 s each on 16 vCPUs (Intel Xeon)."]}